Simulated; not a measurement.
{"formula": "RbNaGeO3", "space_group": "Pna2_1", "property": "Bader charges", "method": {"name": "r²SCAN, with Bader's analysis of the density", "program": "our DFT code", "known_error": "In our tests on over 100 crystals, our DFT code's and VASP's mean charges of an element differed by 0.01 e in the median, and by about 0.3 e at most, in perchlorates, where our DFT code's match a calculation with all the electrons."}, "notes": ["A Bader charge is not an oxidation state: in a salt it's usually smaller, and in an alloy it also counts how the atoms share the space.", "Our own script averages the atoms' charges, and gives any maximum of the density on a bond between two like atoms of a non-metal or metalloid to those atoms.", "The remaining notes are on the crystal's structure and ground state.", "The gap in r²SCAN is typically 20 to 30% too narrow, by our tests."], "values": {"mean_charges_e": {"Rb": 0.85, "Na": 0.88, "Ge": 2.39, "O": -1.37}, "mean_basin_volumes_Å3": {"Rb": 24.0, "Na": 8.7, "Ge": 8.0, "O": 17.1}}, "structure": {"cell": {"a": 7.113, "b": 10.776, "c": 4.804}, "sites": [["Rb", "4a", 0.1207, 0.2312, 0], ["Na", "4a", 0.1253, 0.9208, 0.0129], ["Ge", "4a", 0.1232, 0.5545, 0.974], ["O", "4a", 0.0811, 0.5263, 0.6051], ["O", "4a", 0.1159, 0.7116, 0.0261], ["O", "4a", 0.1684, 0.9763, 0.5391]], "relaxed_in": "r²SCAN", "starting_structure": "a guess, made by putting other elements into another crystal's structure, and relaxing or resizing it with learned potentials"}, "ground_state": {"method": "r²SCAN", "program": "our DFT code", "energy_above_hull_meV_per_atom": 0, "magnetic_order": "none"}, "run_times": {"this_property": ["Our DFT code, r²SCAN single point with Bader charges (24 atoms, 120 k-points): 10 s on 16 vCPUs (AMD EPYC)."]}}